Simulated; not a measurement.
{"series": "Adsorption of Sn(NMe2)4 on NHx-ended nitrides", "what_changes": "the nitride", "about": "These values are gathered from the members' own records, and the series may have further members that aren't given here. A pair of members is compared in the methods that have both. The methods disagree on it if two put it in opposite orders, each by more than any stated margin, and it's otherwise too close to tell if one is within that margin. Signs are counted likewise. A percentage is null where the mean size is within the margin. Agreement between methods doesn't show that they're right.", "quantities": [{"quantity": "adsorption energy, in eV", "methods_and_checks": ["Plane-wave PAW DFT, with one adsorbate in a periodic slab's cell. A learned potential proposed the poses, r²SCAN+rVV10 relaxed the best, and the other functionals took its lowest structure, which they relaxed again on metals and left as it was elsewhere, so another form may be lower in them. Each value is for the lowest structure found in which the adsorbate stays whole, counted from the clean slab and the free adsorbate, and is negative for binding. A member that reacted in every start, or in effect in its lowest structure, is missing. Reactions weren't searched for and no barrier was calculated, so a member with no remark on a lower product may be only metastable too. Members can also differ in their cell, as each one's coverage shows, and unlike surfaces in their slab's thickness and in how fully they're ended."], "members": [{"member": "AlN(0001), with NH₂ on three in four of the top Al atoms and NH₃ on the rest", "note": "1.0 per nm²; no bond to the surface; its class is unchecked against measurements", "r²SCAN+rVV10": -0.75, "rev-vdW-DF2": -0.63, "RPBE-D3": -0.72, "HSE06-D3": -0.75, "ωB97M-V": -0.82}, {"member": "β-Si₃N₄(0001) with 6.0 NH₂ and 6.0 NH per nm²", "note": "0.7 per nm²; hydrogen-bonded; its class is unchecked against measurements", "r²SCAN+rVV10": -0.91, "rev-vdW-DF2": -0.79, "RPBE-D3": -0.91, "HSE06-D3": -0.96, "ωB97M-V": -0.94}, {"member": "TiN(111), with a full layer of NH in the places of the next N", "note": "1.1 per nm²; hydrogen-bonded; its class is unchecked against measurements", "r²SCAN+rVV10": -0.88, "rev-vdW-DF2": -0.76, "vdW-DF2": -0.8}, {"member": "GaN(0001), with NH₂ on three in four of the top Ga atoms and NH₃ on the rest", "note": "1.0 per nm²; no bond to the surface; its class is unchecked against measurements", "r²SCAN+rVV10": -0.74, "rev-vdW-DF2": -0.6, "RPBE-D3": -0.67, "HSE06-D3": -0.73, "ωB97M-V": -0.79}, {"member": "θ-TaN(0001), with a full layer of NH in the places of the next N", "note": "1.1 per nm²; hydrogen-bonded; without the slab its periodic images attract it by 0.08 eV in r²SCAN+rVV10; its class is unchecked against measurements", "r²SCAN+rVV10": -0.93, "rev-vdW-DF2": -0.77, "vdW-DF2": -0.82}], "agreement": {"margin": 0.05, "all methods": {"on_each_member's_sign": {"agree": 5, "disagree": 0}, "on_each_pair's_order": {"agree": 6, "disagree": 0, "too_close_to_tell": 4}}, "rev-vdW-DF2 against r²SCAN+rVV10": {"on_each_member's_sign": {"agree": 5, "disagree": 0}, "on_each_pair's_order": {"agree": 6, "disagree": 0, "too_close_to_tell": 4}, "mean_difference": 0.132, "mean_absolute_difference_as_percent_of_the_mean_size": 15.7, "mean_absolute_difference_in_changes_between_members_as_percent_of_their_mean_size": 18.5}, "RPBE-D3 against r²SCAN+rVV10": {"on_each_member's_sign": {"agree": 3, "disagree": 0}, "on_each_pair's_order": {"agree": 2, "disagree": 0, "too_close_to_tell": 1}, "mean_difference": 0.0333, "mean_absolute_difference_as_percent_of_the_mean_size": 4.2, "mean_absolute_difference_in_changes_between_members_as_percent_of_their_mean_size": 41.2}, "HSE06-D3 against r²SCAN+rVV10": {"on_each_member's_sign": {"agree": 3, "disagree": 0}, "on_each_pair's_order": {"agree": 2, "disagree": 0, "too_close_to_tell": 1}, "mean_difference": -0.0133, "mean_absolute_difference_as_percent_of_the_mean_size": 2.5, "mean_absolute_difference_in_changes_between_members_as_percent_of_their_mean_size": 35.3}, "ωB97M-V against r²SCAN+rVV10": {"on_each_member's_sign": {"agree": 3, "disagree": 0}, "on_each_pair's_order": {"agree": 2, "disagree": 0, "too_close_to_tell": 1}, "mean_difference": -0.05, "mean_absolute_difference_as_percent_of_the_mean_size": 6.2, "mean_absolute_difference_in_changes_between_members_as_percent_of_their_mean_size": 23.5}, "vdW-DF2 against r²SCAN+rVV10": {"on_each_member's_sign": {"agree": 2, "disagree": 0}, "on_each_pair's_order": {"agree": 0, "disagree": 0, "too_close_to_tell": 1}, "mean_difference": 0.095, "mean_absolute_difference_as_percent_of_the_mean_size": 10.5, "mean_absolute_difference_in_changes_between_members_as_percent_of_their_mean_size": 60.0}}}]}